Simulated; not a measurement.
{"formula": "KFePt3O8", "space_group": "Cm", "property": "band gap", "method": {"name": "HSE06, without phonons or spin–orbit coupling, but for the values that name the coupling", "program": "dft", "known_error": "In our tests on 44 magnetic insulators of 3d metals, HSE06 missed the measured gap, mostly an edge of absorption, by 0.7 eV on average, and was usually too wide."}, "notes": ["Whether the gap is direct is judged in the zone of the magnetic cell, which is twice as large as the crystal's primitive cell and folds its bands.", "Excitations within a partly filled d shell can absorb light far below this gap.", "That is with the moments along c, and is only an estimate, since a magnet's band edges may be other states in the two methods.", "The remaining notes are on the crystal's structure and ground state.", "r²SCAN can choose the wrong magnetic order, or give one to a crystal that really has none."], "caution": "The crystal's structure or ground state is in some doubt; see the notes after the results.", "structure": {"cell": {"a": 13.96, "b": 3.115, "c": 9.652, "beta": 131.58}, "sites": [["K", "2a", 0, 0, 0], ["Fe", "2a", 0.3343, 0, 0.184], ["Pt", "2a", 0.1342, 0, 0.4623], ["Pt", "2a", 0.6581, 0, 0.8142], ["Pt", "2a", 0.8513, 0, 0.5297], ["O", "2a", 0.0402, 0, 0.7406], ["O", "2a", 0.2815, 0, 0.919], ["O", "2a", 0.3498, 0, 0.3992], ["O", "2a", 0.3347, 0, 0.6513], ["O", "2a", 0.6565, 0, 0.3481], ["O", "2a", 0.6092, 0, 0.565], ["O", "2a", 0.7057, 0, 0.0596], ["O", "2a", 0.9475, 0, 0.2572]], "relaxed_in": "r²SCAN", "starting_structure": "a guess, made by putting other elements into another crystal's structure, and relaxing or resizing it with learned potentials"}, "values": {"band_gap_eV": 2.87, "gap_type": "indirect, but nearly direct", "least_direct_gap_eV": 2.89, "band_gap_with_spin_orbit_eV": 2.84}, "ground_state": {"method": "r²SCAN", "program": "dft", "energy_above_hull_meV_per_atom": 0, "band_gap_eV": 1.32, "band_gap_with_spin_orbit_eV": 1.29, "magnetic_order": "antiferromagnetic"}, "notes_on_the_results": {"notes": ["The gap with spin–orbit coupling is HSE06's, less the 0.03 eV that the coupling takes from the gap in r²SCAN on this structure.", "The remaining notes are on the crystal's structure and ground state.", "The crystal's relaxation moved far from the starting structure."]}, "run_times": {"this_property": ["HSE06 single point with band energies (26 atoms, 36 k-points, bands at 9 k-points, spin-polarised): 78 s on 16 vCPUs (AMD EPYC)."]}}